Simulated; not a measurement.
{"subject": "Segregation of C to the Σ5 (310)[001] symmetric tilt boundary of Ta (bcc)", "series": ["Guests at the Σ5 (310)[001] symmetric tilt boundary of Ta (bcc), in which the guest changes", "C at the grain boundaries of Ta (bcc), in which the boundary changes", "C at the Σ5 (310)[001] symmetric tilt boundary of bcc metals, in which the host changes"], "method": "Plane-wave PAW r²SCAN, at a cutoff of 390 eV, with no spin–orbit coupling, zero-point energy or entropy. The periodic cell has 152 sites and one guest for every 1.04 nm² of the boundary, 9.9 Å from its images. Its size is fixed, and its second boundary, whose atoms are held, is 13.5 Å away. The learned potential PET-MAD proposed forms at the boundary from 68 starts. r²SCAN relaxed 7 of those forms, mostly the likeliest to be lowest. The perfect crystal, in a cell of 128 sites, was searched likewise. The starts had the guest both on sites and in holes, and an atom that it replaces goes to the perfect crystal. A guest beside a vacancy wasn't tried, and a large one may lie lower there. Relaxations ran to 0.015 eV/Å, looser than the program's default, on 4 k-points with a Gaussian smearing of 0.25 eV. Each energy is a single point on 21 k-points, at a smearing of 0.15 eV, with a search for lower electronic states, extrapolated to no smearing. In those the program solves a few k-points and interpolates to the rest, which isn't its default, and the search's trials take a coarser mesh. The other cells' meshes are about as dense. The other methods are such single points on r²SCAN's lowest structures, scaled to their own volume of Ta: PBEsol (390 eV, lengths × 0.9924) and RPBE (390 eV, lengths × 1.0104). Neighbours are an element's atoms up to 1.25 times as far as its nearest. A segregation energy is a form's energy less that of the guest's lowest form in the perfect crystal, so a negative one means that the boundary binds it. Whether the guest would dissolve or precipitate isn't tested.", "known_errors": "In our tests on 14 cases in metals, twice the area moved the lowest segregation energy by 0.04 eV on average (6% of the mean size, and at most 0.20 eV), and the change in the work of separation by 0.05 eV on average (5% of the mean size, and at most 0.39 eV). Harder searches on other potentials found a form over 0.05 eV lower, in the bulk or at the boundary, in none of 40 random cases, and on the faces in 1 of 40.", "lab_check": "This sort missed its lab check, of segregation energies in metals. Differences between guests' enthalpies in one metal were off by 0.43 eV, or 139% of their measured size. The median of three of our higher-energy boundaries stood for a polycrystal. Ours is the lowest site's energy at 0 K, while a measurement is made hot, and averages over many sites.", "clean_boundary": {"method": "r²SCAN", "crystal": "bcc", "sigma": 5, "disorientation_deg": 36.87, "energy_J_m2": 1.425, "excess_volume_A": 0.3, "work_of_separation_J_m2": 4.27, "roomiest_hole_radius_A": 2.14, "roomiest_hole_radius_in_the_bulk_A": 1.85, "repeat_in_coincidence_cells": 3, "found_by": "A search of 6,943 trials on interatomic potentials, ranked by the learned PET-MAD, varied the grains' slide, the boundary's number of atoms and its repeat, at the crystal's composition. r²SCAN relaxed the lowest candidates, and this is the lowest of those that ended soundly, or the simplest that ties with it. Another form lies within 3% of its energy."}, "in_the_perfect_crystal": [{"form": "interstitial", "r²SCAN": {"nearest_site_of_the_clean_cell_A": 1.65, "guest_to_neighbours_A": {"Ta": [2.05, 2.05, 2.22, 2.22, 2.22, 2.22]}, "guest_Voronoi_volume_A3": 10.1, "largest_move_of_the_host_A": 0.4, "guest_Bader_charge_e": -2.03}}], "at_the_boundary": [{"form": "interstitial, 2.2 Å from the plane", "such_places_per_nm2": 3.86, "r²SCAN": {"nearest_site_of_the_clean_cell_A": 1.68, "guest_to_neighbours_A": {"Ta": [2.13, 2.13, 2.25, 2.32, 2.34, 2.37, 2.42]}, "guest_Voronoi_volume_A3": 10.6, "largest_move_of_the_host_A": 0.48, "guest_Bader_charge_e": -1.95, "segregation_energy_eV": -0.88}}, {"form": "interstitial, 1.3 Å from the plane", "such_places_per_nm2": 3.86, "r²SCAN": {"nearest_site_of_the_clean_cell_A": 2.03, "guest_to_neighbours_A": {"Ta": [2.16, 2.17, 2.17, 2.19, 2.2, 2.24]}, "guest_Voronoi_volume_A3": 10.8, "largest_move_of_the_host_A": 0.15, "guest_Bader_charge_e": -2.01, "segregation_energy_eV": -0.73}}, {"form": "interstitial, 4.5 Å from the plane", "such_places_per_nm2": 3.86, "r²SCAN": {"nearest_site_of_the_clean_cell_A": 1.8, "guest_to_neighbours_A": {"Ta": [2.11, 2.11, 2.19, 2.2, 2.23, 2.23]}, "guest_Voronoi_volume_A3": 10.5, "largest_move_of_the_host_A": 0.31, "guest_Bader_charge_e": -2.02, "segregation_energy_eV": -0.71}}, {"form": "interstitial, 3.2 Å from the plane", "such_places_per_nm2": 3.86, "r²SCAN": {"nearest_site_of_the_clean_cell_A": 1.81, "guest_to_neighbours_A": {"Ta": [2.16, 2.18, 2.24, 2.24, 2.3, 2.38, 2.44]}, "guest_Voronoi_volume_A3": 10.6, "largest_move_of_the_host_A": 0.63, "guest_Bader_charge_e": -1.96, "segregation_energy_eV": -0.66}}, {"form": "interstitial, 3.5 Å from the plane", "such_places_per_nm2": 3.86, "r²SCAN": {"nearest_site_of_the_clean_cell_A": 1.75, "guest_to_neighbours_A": {"Ta": [2.11, 2.12, 2.21, 2.21, 2.23, 2.23]}, "guest_Voronoi_volume_A3": 10.5, "largest_move_of_the_host_A": 0.37, "guest_Bader_charge_e": -2.02, "segregation_energy_eV": -0.57}}, {"form": "interstitial, 3.0 Å from the plane", "such_places_per_nm2": 3.86, "r²SCAN": {"nearest_site_of_the_clean_cell_A": 1.7, "guest_to_neighbours_A": {"Ta": [2.08, 2.09, 2.2, 2.21, 2.27, 2.27]}, "guest_Voronoi_volume_A3": 10.5, "largest_move_of_the_host_A": 0.38, "guest_Bader_charge_e": -2.02, "segregation_energy_eV": -0.47}}], "lowest_form": {"segregation_energy_eV": {"r²SCAN": -0.88, "PBEsol": -1.04, "RPBE": -0.8}, "agreement": "The methods agree on the sign. In r²SCAN, PBEsol and RPBE the boundary binds the guest. They span 0.24 eV, or 23% of the largest."}, "cohesion": {"method": "The cell is parted at the weakest cut that was found for the clean boundary (others may be as weak) by 13 Å of vacuum, with a dipole correction, and relaxed. The change in the work of separation is the guest's energy on the faces less that in its lowest form at the boundary (Rice and Wang's measure), so a positive one strengthens it and a negative one embrittles it. This is ideal brittle parting, with no plasticity, and it matters only as far as the guest gathers there. r²SCAN relaxed 4 of the potential's forms on the faces.", "lab_check": "This sort passed its lab check, of the sign of a guest's effect on cohesion in metals. Most of those measurements are loose, and the size of the change is unchecked.", "doubts": ["Some of these results are doubtful; see the notes after them."], "with_the_guest_in_its_lowest_form_on_or_just_under_either_face": {"form": "added, 0.9 Å beneath the outermost plane of a face, though open to the vacuum", "r²SCAN": {"guest_to_neighbours_A": {"Ta": [2.15, 2.15, 2.21, 2.23, 2.26]}, "largest_move_of_the_host_A": 0.22, "guest_Bader_charge_e": -1.83, "change_in_work_function_eV": 0.01, "segregation_energy_eV": -0.65}, "change_in_work_of_separation_eV_per_guest": {"r²SCAN": 0.23, "PBEsol": 0.39, "RPBE": 0.2}, "at_this_coverage": {"r²SCAN": {"J_m2": 0.04, "percent_of_the_clean_work": 0.8}}, "agreement": "The methods agree on the sign. In r²SCAN, PBEsol and RPBE it raises the work of separation of the boundary. They span 0.19 eV, or 49% of the largest."}, "with_the_guest_left_where_that_cut_finds_it": "That cut misses the guest, which stays 2.2 Å under a face.", "notes_on_the_results": {"doubts": ["In r²SCAN, on the faces, the cell without the guest is magnetic, which may be an artefact."]}}, "structure": {"about": "The lowest form at the boundary, relaxed in r²SCAN, in Å, from the guest outwards. The boundary is normal to z.", "cell": [[9.914, 0.0, 0.0], [-3.305, 10.451, 0.0], [0.0, 0.0, 27.086]], "atoms": "C 0.00 0.00 0.00; Ta 1.60 -1.37 0.27; Ta -1.57 1.27 -0.68; Ta -0.01 -0.82 -2.10; Ta -0.81 -0.29 2.15; Ta 0.93 1.66 1.36; Ta 1.58 1.35 -1.15; Ta -1.57 -1.84 0.10; Ta -1.75 2.32 2.15; Ta 1.93 -0.62 3.02; Ta 0.13 -2.86 2.35; Ta -3.53 0.23 1.40; Ta -3.29 -0.78 -1.93; Ta -0.08 2.41 -3.06; Ta 3.63 0.73 1.25; Ta 3.33 -0.77 -1.98; Ta -0.41 3.98 0.13; Ta 0.27 -4.04 -0.49; Ta -1.68 0.25 -4.05; Ta 1.66 0.29 -4.09; Ta 0.29 1.47 4.17; Ta -1.64 -2.90 -2.93; Ta 1.64 -2.85 -3.02; Ta -2.68 -2.37 2.90; Ta 3.17 3.39 0.25; Ta 2.81 -3.61 1.58; Ta -3.54 3.33 0.14; Ta -2.64 0.67 4.22; Ta -3.35 2.33 -2.98; Ta 0.25 4.21 2.82; Ta 3.30 2.42 -3.07; Ta 3.26 -3.82 -1.04; Ta -3.24 -3.88 -0.95; Ta 1.64 4.48 -1.95; Ta 2.71 3.02 3.21; Ta -1.78 4.44 -2.09; Ta -4.96 1.29 -1.02; Ta -0.72 -1.37 5.04; Ta 4.94 -1.83 0.20; Ta -0.03 -1.86 -5.07; Ta -1.86 -4.92 1.43; Ta 4.42 -1.94 3.12; Ta -2.48 4.94 2.19; Ta 4.17 0.73 4.23; Ta -4.43 2.88 2.91; Ta 2.42 -1.31 5.49; Ta 0.04 1.26 -6.13; Ta -0.98 -4.59 4.22; Ta -1.70 3.38 -5.10; Ta -3.31 -1.82 -5.12; Ta 3.31 -1.82 -5.13; Ta 1.65 3.42 -5.13; Ta 2.36 -4.10 4.28; Ta -0.03 -4.97 -4.06; Ta -4.97 0.27 -4.07; Ta 4.98 -2.82 -3.04; Ta -2.25 3.72 4.89; Ta -0.94 1.78 6.49; Ta 0.76 3.99 5.45; Ta -4.09 -1.38 5.35; Ta -4.97 4.48 -1.92; Ta 2.42 1.79 6.30; Ta -3.35 1.26 -6.13; Ta 5.26 -4.66 1.16; Ta 3.28 1.34 -6.24; Ta -3.32 -4.95 -4.05; Ta 3.32 -4.93 -4.08; Ta 0.73 -3.44 6.34; Ta 1.71 -0.78 -7.08; Ta 0.75 -0.26 7.40; Ta -1.67 -0.80 -7.23; Ta -1.69 -3.96 -6.12; Ta 1.70 -3.96 -6.13; Ta -2.48 -3.44 6.26; Ta -2.50 -0.35 7.33; Ta -4.12 1.81 6.31; Ta -4.98 3.41 -5.13; Ta 5.68 -4.47 4.09; Ta 4.15 -3.41 6.34; Ta 0.06 4.45 -7.08; Ta 4.13 -0.25 7.42; Ta -1.63 2.23 -8.06; Ta 0.02 -3.00 -8.06; Ta -0.84 -2.41 8.38; Ta -5.80 3.86 5.36; Ta 4.91 -0.80 -7.26; Ta 4.95 -3.88 -6.22; Ta -0.91 4.98 7.38; Ta 0.84 2.88 8.45; Ta 1.39 2.45 -8.62; Ta 2.46 -2.37 8.43; Ta 3.26 4.43 -7.26; Ta -3.32 4.43 -7.24; Ta -2.53 2.84 8.43; Ta 2.47 4.96 7.42; Ta -3.36 -2.86 -8.19; Ta 0.38 -0.47 -9.37; Ta -0.88 0.72 9.46; Ta 3.05 -2.78 -8.62; Ta -4.15 -2.38 8.42; Ta -4.14 4.91 7.30; Ta 2.47 0.76 9.48; Ta -5.02 2.36 -8.20; Ta 3.39 0.31 -9.31; Ta -3.34 0.25 -9.41; Ta -4.16 0.75 9.49; Ta 0.77 -4.50 9.45; Ta -1.27 4.76 -9.37; Ta 0.86 -1.38 10.48; Ta -5.81 2.84 8.42; Ta -1.95 -2.13 -10.33; Ta -2.49 -4.47 9.47; Ta -1.69 -4.98 -9.41; Ta -1.08 1.77 -10.60; Ta -2.52 -1.38 10.48; Ta 0.57 -3.45 -10.60; Ta -0.79 3.86 10.49; Ta 4.12 -4.46 9.48; Ta -3.60 3.09 -10.33; Ta 4.10 -1.30 10.58; Ta 1.62 1.24 -11.36; Ta 2.46 3.93 10.59; Ta 0.88 1.82 11.44; Ta 3.49 3.34 -10.61; Ta 5.05 -4.91 -9.32; Ta 2.44 -1.37 -11.37; Ta -4.18 3.85 10.48; Ta 5.15 -1.88 -10.61; Ta -2.50 1.80 11.60; Ta 0.79 3.86 -11.37; Ta -0.84 -3.43 11.58; Ta -0.26 -0.84 -12.13; Ta 2.53 -3.41 11.44; Ta -0.81 -0.39 12.41; Ta 4.08 1.79 11.62; Ta 3.27 -3.98 -11.36; Ta -2.78 0.48 -12.40; Ta 4.32 0.73 -12.12; Ta -1.91 4.39 -12.13; Ta 2.22 -0.18 12.98; Ta -4.19 -0.27 12.55; Ta -1.12 -4.74 -12.40; Ta 5.74 -3.43 11.62; Ta -0.45 2.14 -13.36; Ta -2.46 4.83 12.41; Ta -2.52 -2.36 -13.32; Ta 1.20 -3.08 -13.36; Ta 0.57 5.05 12.97; Ta 2.56 2.92 -13.42; Ta 5.97 -4.49 -12.12; Ta -4.17 2.86 -13.32; Ta 4.21 -2.31 -13.42; Ta -5.84 4.96 12.55"}, "run_times": ["relaxations with the learned potential PET-MAD, which propose the guest's sites, 4 runs (128 to 152 atoms): 90 to 251 s each on 16 vCPUs (AMD EPYC, Intel Xeon).", "r²SCAN relaxation, 3 runs (128 to 129 atoms): 287 to 419 s each on 8 vCPUs (AMD EPYC, Intel Xeon).", "r²SCAN single point, with a search for lower electronic states, in the DFT code, 6 runs (128 to 153 atoms): 830 to 3,303 s each on 16 vCPUs (AMD EPYC, Intel Xeon, Intel Xeon 6975P-C).", "PBEsol stresses of the perfect crystal, for its lattice, in the DFT code (1 atoms): 38 s on 16 vCPUs (Intel Xeon).", "PBEsol single point, with a search for lower electronic states, in the DFT code, 7 runs (128 to 153 atoms): 17 to 65 s each on one H100.", "RPBE stresses of the perfect crystal, for its lattice, in the DFT code (1 atoms): 9 s on 16 vCPUs (Intel Xeon).", "RPBE single point, with a search for lower electronic states, in the DFT code, 7 runs (128 to 153 atoms): 18 to 66 s each on one H100.", "r²SCAN relaxation, in which at least one calculation stopped for want of memory, 11 runs: 249 to 634 s each on 8 vCPUs (AMD EPYC, AMD EPYC 9755, Intel Xeon).", "r²SCAN relaxation, 8 runs (152 to 153 atoms): 675 to 4,219 s each on 16 vCPUs (Intel Xeon, Intel Xeon 6975P-C, Intel Xeon Platinum 8488C).", "r²SCAN relaxation, 11 runs (151 to 153 atoms): 34 to 126 s each on one H100.", "r²SCAN single point, with a search for lower electronic states, in the DFT code, 6 runs (152 to 153 atoms): 61 to 314 s each on one H100."]}